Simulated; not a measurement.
{"series": "Thermal ALD on tetragonal MoSi₂(112) with Si3H8", "what_changes": "the metal's precursor", "about": "These values are gathered from the members' own records, and the series may have further members that aren't given here. A pair of members is compared in the methods that have both. The methods disagree on it if two put it in opposite orders, each by more than any stated margin, and it's otherwise too close to tell if one is within that margin. Signs are counted likewise. A percentage is null where the mean size is within the margin. Agreement between methods doesn't show that they're right.", "quantities": [{"quantity": "the lowest temperature at which the film grows, limited or not, in K", "methods_and_checks": ["Our own mean-field simulations of thermal ALD on one face of the film, every 25 °C from 50 to 650 °C, with rate constants from plane-wave DFT: rev-vdW-DF2's structures and vibrations, and each functional's single points. The model has only the film's own surface and buries free carbon only where a quantity says so, so it can miss the decomposition that ends a real window. It assumes that by-products never return, so that an uphill cycle can run, that a dose of Si or B limits itself, and that just one layer of a compound film can react in a cycle, and mixes freely. It also assumes that H and a co-reactant's own species don't crowd the precursor's, though in DFT's layers they do. Many windows rest on that, so a note gives rev-vdW-DF2's value with shared crowding where it differs. Each cycle has its own list of steps, whose choice can change a carbon-bearing precursor's growth hundreds of times, and decide whether there is any. A full layer can jam, since a step's products need their whole size in it, which can give a false lack of growth. Growth counts as the film's where it's near its composition, the precursor doesn't go on depositing with its residues, and no one foreign solid stays favoured, with over one atom a nm² of its foreign elements on the face, through all the doses (in unlimited growth, the precursor's) of the last cycle, or of most of the last ones where they swing. One usually is after some dose, so a real film may be impure. Growth doesn't count as self-limited where a longer dose of the precursor, or of a co-reactant with Al or Zn, was found to raise the deposit steeply, to several layers. All four functionals put every checked deposition from a halide, a carbonyl or RuO4 too far uphill, by about half of its enthalpy's mean size, so a lack of growth, or etching, may be false even where they agree. This model missed our pass mark against published processes (70% of each outcome right, and temperatures within 50 K, better than guessing their median and 75% in order). So did an earlier version, whose cases guided its changes. It ran at its own doses, on flat faces, and is fitted to no case, but wasn't built blind to any. Growth counted, self-limited or not, at any temperature that the paper tried, unless one foreign solid stayed favoured. The figures are rev-vdW-DF2's. Its new cases are too few for a pass. Of 6 processes that grew the metal, it grew it in 3, but all of those are just old cases with one more dose. In 6 that grew an oxide or a nitride, it grew no metal, but nothing else either. For 7 precursors, its temperatures of decomposition were a mean 219 K from the published ones (42% of the absolute temperature; +162 K with its sign), or 120 K (23%; +40 K) if their carbon can become graphite, against 85 K for guessing their median. Many of the published ones are only upper bounds, and one is disputed. On the old cases, which are no test of the changes, it grew the metal in 19 of the 24 that did (RPBE in 4, and rev-vdW-DF2 in 2 if every adsorbate crowds every other), and wrongly in 3 of the 11 that didn't. It was off by 78 K (16%; +58 K) in 18 lowest reported temperatures of growth, against 47 K for guessing, and by 267 K (50%; +255 K) in 8 of decomposition, or 126 K (24%; +37 K) with graphite, against 86 K. Temperatures outside 50 to 650 °C count as those ends, and without graphite 9 of the 15 precursors didn't decompose below 650 °C. Most of the processes that grew the metal burn the ligands of Ru, Rh or Ir, and none confirms the model's growth from a chloride, or of a silicide or an aluminide. The model also missed our pass mark on published processes for Co, Cu, Ni, Pt, W and four nitrides, with no silicide or aluminide among them. They were listed beforehand, but the model was then changed after runs on closely related cycles, and a few weren't calculated. In rev-vdW-DF2 it grew the metal in 13 of 15 that did (7 if every adsorbate crowds every other, and 4 in RPBE), though two of those were only a Cu precursor's own decomposition. The count stayed at 13 until more of nitrogen's steps were added, which made it 14, but that came after these results had been seen, so the gain is no test. It grew the metal in just 2 of 12 more that had been set aside as poorer tests. It grew a conducting nitride in 2 of 10 that did, and only from 450 °C. Of 28 that gave an oxide, another nitride or nothing, it wrongly grew the conductor in 11 (4 with that crowding), and nothing in 14. With O₂ or O₃ as the only co-reactant, all 12 processes of Co, Cu, Ni and W really gave oxides, but it gave the metal in 7. It was off by a mean 122 K (23% of the absolute temperature; +89 K with its sign) in 11 lowest reported temperatures of growth, most of all on the nitrides, against 79 K for guessing their median. In 11 temperatures of decomposition, many only bounds and none on Cu or Ni, it was off by 264 K (51%; +264 K), or 135 K (26%; +84 K) with graphite, against 66 K. Those figures count as 650 °C the 2 that didn't grow below that, and the 7 that didn't decompose (1 with graphite)."], "members": [{"member": "Mo((CH3)3CN)2(N(CH3)2)2", "note": "None up to 923 K in rev-vdW-DF2, r²SCAN+rVV10, optB88-vdW and RPBE. Any metal from the precursor by itself grows at this compound face's rates, though it would soon cover the face, so such growth may be false. The precursor's carbon has no sink in the model's main runs, so any that stays shuts the face, and limits the growth by assumption. A lack of deposition by the precursor alone, or a window's upper end, is therefore no sign that it's stable. In the other limit, if its carbon can also become graphite with no barrier, which may be too easy, the precursor alone first goes on depositing at 500 °C in rev-vdW-DF2. Near or below the simulated amounts of N* and Si*, DFT's layers rebuild the face or react, so their saturation is unsure, and a real face may go on reacting."}, {"member": "Mo(C6H6)2", "note": "None up to 923 K in RPBE. With shared crowding, none. The cycles already deposit from 573 K in rev-vdW-DF2 (solid SiC), 623 K in r²SCAN+rVV10 (solid SiC) and 573 K in optB88-vdW (solid SiC), and only the favouring of that solid keeps this from counting. How much of it would form wasn't calculated. At 400 °C rev-vdW-DF2 favours solid C after Mo(C6H6)2, by 0.57 eV an atom. The model keeps such atoms on top, for another dose to remove, so a real film may be less pure, or that solid. Any metal from the precursor by itself grows at this compound face's rates, though it would soon cover the face, so such growth may be false. The precursor's carbon has no sink in the model's main runs, so any that stays shuts the face, and limits the growth by assumption. A lack of deposition by the precursor alone, or a window's upper end, is therefore no sign that it's stable. In the other limit, if its carbon can also become graphite with no barrier, which may be too easy, the precursor alone still stops up to 650 °C in rev-vdW-DF2. Other residues, or fragments that don't reach bare C, can still shut the face, so that is no sign of stability either. Near or below the simulated amounts of Si*, DFT's layers rebuild the face or react, so their saturation is unsure, and a real face may go on reacting.", "rev-vdW-DF2": 648.0, "r²SCAN+rVV10": 698.0, "optB88-vdW": 673.0}, {"member": "Mo(CO)6", "note": "None up to 923 K in rev-vdW-DF2, r²SCAN+rVV10, optB88-vdW and RPBE. The precursor's carbon has no sink in the model's main runs, so any that stays shuts the face, and limits the growth by assumption. A lack of deposition by the precursor alone, or a window's upper end, is therefore no sign that it's stable. In the other limit, if its carbon can also become graphite with no barrier, which may be too easy, the precursor alone still stops up to 650 °C in rev-vdW-DF2. Other residues, or fragments that don't reach bare C, can still shut the face, so that is no sign of stability either. Near or below the simulated amounts of Si*, DFT's layers rebuild the face or react, so their saturation is unsure, and a real face may go on reacting."}, {"member": "Mo(N(CH3)2)4", "note": "None up to 923 K in RPBE. With shared crowding, none. The cycles already deposit from 473 K in r²SCAN+rVV10 (solid Si3N4), and only the favouring of that solid keeps this from counting. How much of it would form wasn't calculated. Any metal from the precursor by itself grows at this compound face's rates, though it would soon cover the face, so such growth may be false. The precursor's carbon has no sink in the model's main runs, so any that stays shuts the face, and limits the growth by assumption. A lack of deposition by the precursor alone, or a window's upper end, is therefore no sign that it's stable. In the other limit, if its carbon can also become graphite with no barrier, which may be too easy, the precursor alone first goes on depositing at 175 °C in rev-vdW-DF2. Near or below the simulated amounts of Si*, DFT's layers rebuild the face or react, so their saturation is unsure, and a real face may go on reacting.", "rev-vdW-DF2": 423.0, "r²SCAN+rVV10": 648.0, "optB88-vdW": 423.0}, {"member": "Mo(PF3)6", "note": "None up to 923 K in rev-vdW-DF2, r²SCAN+rVV10, optB88-vdW and RPBE. Near or below the simulated amounts of Si*, DFT's layers rebuild the face or react, so their saturation is unsure, and a real face may go on reacting."}, {"member": "MoBr4", "note": "None up to 923 K in RPBE. With shared crowding, 848 K. At 325 °C rev-vdW-DF2 favours solid MoBr2 after MoBr4, by 0.10 eV an atom. The model keeps such atoms on top, for another dose to remove, so a real film may be less pure, or that solid. Any metal from the precursor by itself grows at this compound face's rates, though it would soon cover the face, so such growth may be false. MoBr3 leaves as fast as its vapour pressure in the model allows at 400 °C in r²SCAN+rVV10. That rate is an upper bound, and the pressure can be several powers of ten off, so any etching, onset or end of growth there is unsure. Up to 400 °C the film is etched as MoBr3 in only some functionals (400 °C in RPBE), so that may be their error. At 400 °C that gas's vapour pressure is about 1e-4 Pa in rev-vdW-DF2, 1e-5 Pa in r²SCAN+rVV10, 1e-4 Pa in optB88-vdW and 1e8 Pa in RPBE. Near or below the simulated amounts of Si*, DFT's layers rebuild the face or react, so their saturation is unsure, and a real face may go on reacting.", "rev-vdW-DF2": 498.0, "r²SCAN+rVV10": 598.0, "optB88-vdW": 523.0}, {"member": "MoCl4", "note": "None up to 923 K in RPBE. With shared crowding, 823 K. At 350 °C rev-vdW-DF2 favours solid MoCl2 after MoCl4, by 0.08 eV an atom. The model keeps such atoms on top, for another dose to remove, so a real film may be less pure, or that solid. Up to 400 °C the film is etched as MoCl3 in only some functionals (375 to 400 °C in RPBE), so that may be their error. At 375 °C that gas's vapour pressure is about 1e-4 Pa in rev-vdW-DF2, 1e-5 Pa in r²SCAN+rVV10, 1e-5 Pa in optB88-vdW and 1e8 Pa in RPBE. In rev-vdW-DF2 at 300 to 400 °C a dose converts or removes nearly all of the main solid in the one layer within reach, so with a deeper reach it might go on. Near or below the simulated amounts of Si*, DFT's layers rebuild the face or react, so their saturation is unsure, and a real face may go on reacting.", "rev-vdW-DF2": 573.0, "r²SCAN+rVV10": 623.0, "optB88-vdW": 573.0}, {"member": "MoCl5", "note": "None up to 923 K in rev-vdW-DF2, r²SCAN+rVV10, optB88-vdW and RPBE. Near or below the simulated amounts of Cl* and Si*, DFT's layers rebuild the face or react, so their saturation is unsure, and a real face may go on reacting."}, {"member": "MoF5", "note": "None up to 923 K in RPBE. With shared crowding, none. Any metal from the precursor by itself grows at this compound face's rates, though it would soon cover the face, so such growth may be false. That rate is an upper bound, and the pressure can be several powers of ten off, so any etching, onset or end of growth there is unsure. Growth counts as self-limited at 550 to 650 °C in rev-vdW-DF2; 275 to 650 °C in r²SCAN+rVV10; 325 to 650 °C in optB88-vdW, though it's unlimited at a lower temperature. Only thresholds tell the two apart, so it may still rise in step with the dose. At 275 °C in r²SCAN+rVV10 the cycles don't settle, but swing, and their mean is given. Such swings need the model's uniform layer, and may not be real. In rev-vdW-DF2 at 400 °C a dose converts or removes nearly all of the main solid in the one layer within reach, so with a deeper reach it might go on. Near or below the simulated amounts of F* and Si*, DFT's layers rebuild the face or react, so their saturation is unsure, and a real face may go on reacting.", "rev-vdW-DF2": 573.0, "r²SCAN+rVV10": 548.0, "optB88-vdW": 548.0}, {"member": "MoF6", "note": "None up to 923 K in RPBE. With shared crowding, 698 K. Such swings need the model's uniform layer, and may not be real. Near or below the simulated amounts of F* and Si*, DFT's layers rebuild the face or react, so their saturation is unsure, and a real face may go on reacting.", "rev-vdW-DF2": 498.0, "r²SCAN+rVV10": 523.0, "optB88-vdW": 473.0}, {"member": "MoH2Cp2", "note": "None up to 923 K in rev-vdW-DF2, r²SCAN+rVV10, optB88-vdW and RPBE. The cycles already deposit from 923 K in rev-vdW-DF2 (solid SiC) and 873 K in optB88-vdW (solid SiC), and only the favouring of that solid keeps this from counting. How much of it would form wasn't calculated. Any metal from the precursor by itself grows at this compound face's rates, though it would soon cover the face, so such growth may be false. The precursor's carbon has no sink in the model's main runs, so any that stays shuts the face, and limits the growth by assumption. A lack of deposition by the precursor alone, or a window's upper end, is therefore no sign that it's stable. In the other limit, if its carbon can also become graphite with no barrier, which may be too easy, the precursor alone still stops up to 650 °C in rev-vdW-DF2. Other residues, or fragments that don't reach bare C, can still shut the face, so that is no sign of stability either. Near or below the simulated amounts of Si*, DFT's layers rebuild the face or react, so their saturation is unsure, and a real face may go on reacting."}, {"member": "MoI4", "note": "None up to 923 K in RPBE. With shared crowding, 823 K. At 275 °C rev-vdW-DF2 favours solid MoI2 after MoI4, by 0.15 eV an atom. The model keeps such atoms on top, for another dose to remove, so a real film may be less pure, or that solid. Any metal from the precursor by itself grows at this compound face's rates, though it would soon cover the face, so such growth may be false. MoI3 leaves as fast as its vapour pressure in the model allows at 425 °C in r²SCAN+rVV10. That rate is an upper bound, and the pressure can be several powers of ten off, so any etching, onset or end of growth there is unsure. In rev-vdW-DF2 MoI4's dose is over 10,000 times its vapour pressure at 50 to 75 °C, so it would probably just condense there. The model doesn't let it, so any growth there may be false. Near or below the simulated amounts of I* and Si*, DFT's layers rebuild the face or react, so their saturation is unsure, and a real face may go on reacting.", "rev-vdW-DF2": 423.0, "r²SCAN+rVV10": 473.0, "optB88-vdW": 473.0}, {"member": "MoO2Br2", "note": "None up to 923 K in rev-vdW-DF2, r²SCAN+rVV10, optB88-vdW and RPBE. The cycles already deposit from 848 K in rev-vdW-DF2 (solid SiO2) and 873 K in optB88-vdW (solid SiO2), and only the favouring of that solid keeps this from counting. How much of it would form wasn't calculated. SiO leaves as fast as its vapour pressure in the model allows at 550 to 650 °C in rev-vdW-DF2; 550 to 650 °C in optB88-vdW; 450 °C in RPBE. That rate is an upper bound, and the pressure can be several powers of ten off, so any etching, onset or end of growth there is unsure. Near or below the simulated amounts of O*, DFT's layers rebuild the face or react, so their saturation is unsure, and a real face may go on reacting."}, {"member": "MoO2Cl2", "note": "None up to 923 K in rev-vdW-DF2, r²SCAN+rVV10, optB88-vdW and RPBE. The cycles already deposit from 848 K in rev-vdW-DF2 (solid SiO2) and 848 K in optB88-vdW (solid SiO2), and only the favouring of that solid keeps this from counting. How much of it would form wasn't calculated. SiO leaves as fast as its vapour pressure in the model allows at 550 to 650 °C in rev-vdW-DF2; 550 to 650 °C in optB88-vdW. That rate is an upper bound, and the pressure can be several powers of ten off, so any etching, onset or end of growth there is unsure. Near or below the simulated amounts of O*, DFT's layers rebuild the face or react, so their saturation is unsure, and a real face may go on reacting."}, {"member": "MoOCl4", "note": "None up to 923 K in rev-vdW-DF2, r²SCAN+rVV10, optB88-vdW and RPBE. The cycles already deposit from 848 K in rev-vdW-DF2 (solid SiO2) and 873 K in optB88-vdW (solid SiO2), and only the favouring of that solid keeps this from counting. How much of it would form wasn't calculated. SiO leaves as fast as its vapour pressure in the model allows at 550 to 650 °C in rev-vdW-DF2; 550 to 650 °C in optB88-vdW. That rate is an upper bound, and the pressure can be several powers of ten off, so any etching, onset or end of growth there is unsure. Up to 400 °C the film is etched as MoOCl3 in only some functionals (175 to 400 °C in RPBE), so that may be their error. Near or below the simulated amounts of Cl* and O*, DFT's layers rebuild the face or react, so their saturation is unsure, and a real face may go on reacting."}], "agreement": {"margin": 25.0, "all methods": {"on_each_member's_sign": {"agree": 7, "disagree": 0}, "on_each_pair's_order": {"agree": 10, "disagree": 5, "too_close_to_tell": 6}}, "r²SCAN+rVV10 against rev-vdW-DF2": {"on_each_member's_sign": {"agree": 7, "disagree": 0}, "on_each_pair's_order": {"agree": 11, "disagree": 4, "too_close_to_tell": 6}, "mean_difference": 67.9, "mean_absolute_difference_as_percent_of_the_mean_size": 14.4, "mean_absolute_difference_in_changes_between_members_as_percent_of_their_mean_size": 85.7}, "optB88-vdW against rev-vdW-DF2": {"on_each_member's_sign": {"agree": 7, "disagree": 0}, "on_each_pair's_order": {"agree": 16, "disagree": 0, "too_close_to_tell": 5}, "mean_difference": 7.14, "mean_absolute_difference_as_percent_of_the_mean_size": 4.1, "mean_absolute_difference_in_changes_between_members_as_percent_of_their_mean_size": 33.3}}}, {"quantity": "the lowest temperature at which the precursor by itself goes on depositing its metal, or a carbide, nitride, oxide or phosphide of it, in K", "methods_and_checks": ["Our own mean-field simulations of thermal ALD on one face of the film, every 25 °C from 50 to 650 °C, with rate constants from plane-wave DFT: rev-vdW-DF2's structures and vibrations, and each functional's single points. The model has only the film's own surface and buries free carbon only where a quantity says so, so it can miss the decomposition that ends a real window. It assumes that by-products never return, so that an uphill cycle can run, that a dose of Si or B limits itself, and that just one layer of a compound film can react in a cycle, and mixes freely. It also assumes that H and a co-reactant's own species don't crowd the precursor's, though in DFT's layers they do. Many windows rest on that, so a note gives rev-vdW-DF2's value with shared crowding where it differs. Each cycle has its own list of steps, whose choice can change a carbon-bearing precursor's growth hundreds of times, and decide whether there is any. A full layer can jam, since a step's products need their whole size in it, which can give a false lack of growth. Growth counts as the film's where it's near its composition, the precursor doesn't go on depositing with its residues, and no one foreign solid stays favoured, with over one atom a nm² of its foreign elements on the face, through all the doses (in unlimited growth, the precursor's) of the last cycle, or of most of the last ones where they swing. One usually is after some dose, so a real film may be impure. Growth doesn't count as self-limited where a longer dose of the precursor, or of a co-reactant with Al or Zn, was found to raise the deposit steeply, to several layers. All four functionals put every checked deposition from a halide, a carbonyl or RuO4 too far uphill, by about half of its enthalpy's mean size, so a lack of growth, or etching, may be false even where they agree. This model missed our pass mark against published processes (70% of each outcome right, and temperatures within 50 K, better than guessing their median and 75% in order). So did an earlier version, whose cases guided its changes. It ran at its own doses, on flat faces, and is fitted to no case, but wasn't built blind to any. Growth counted, self-limited or not, at any temperature that the paper tried, unless one foreign solid stayed favoured. The figures are rev-vdW-DF2's. Its new cases are too few for a pass. Of 6 processes that grew the metal, it grew it in 3, but all of those are just old cases with one more dose. In 6 that grew an oxide or a nitride, it grew no metal, but nothing else either. For 7 precursors, its temperatures of decomposition were a mean 219 K from the published ones (42% of the absolute temperature; +162 K with its sign), or 120 K (23%; +40 K) if their carbon can become graphite, against 85 K for guessing their median. Many of the published ones are only upper bounds, and one is disputed. On the old cases, which are no test of the changes, it grew the metal in 19 of the 24 that did (RPBE in 4, and rev-vdW-DF2 in 2 if every adsorbate crowds every other), and wrongly in 3 of the 11 that didn't. It was off by 78 K (16%; +58 K) in 18 lowest reported temperatures of growth, against 47 K for guessing, and by 267 K (50%; +255 K) in 8 of decomposition, or 126 K (24%; +37 K) with graphite, against 86 K. Temperatures outside 50 to 650 °C count as those ends, and without graphite 9 of the 15 precursors didn't decompose below 650 °C. Most of the processes that grew the metal burn the ligands of Ru, Rh or Ir, and none confirms the model's growth from a chloride, or of a silicide or an aluminide. The model also missed our pass mark on published processes for Co, Cu, Ni, Pt, W and four nitrides, with no silicide or aluminide among them. They were listed beforehand, but the model was then changed after runs on closely related cycles, and a few weren't calculated. In rev-vdW-DF2 it grew the metal in 13 of 15 that did (7 if every adsorbate crowds every other, and 4 in RPBE), though two of those were only a Cu precursor's own decomposition. The count stayed at 13 until more of nitrogen's steps were added, which made it 14, but that came after these results had been seen, so the gain is no test. It grew the metal in just 2 of 12 more that had been set aside as poorer tests. It grew a conducting nitride in 2 of 10 that did, and only from 450 °C. Of 28 that gave an oxide, another nitride or nothing, it wrongly grew the conductor in 11 (4 with that crowding), and nothing in 14. With O₂ or O₃ as the only co-reactant, all 12 processes of Co, Cu, Ni and W really gave oxides, but it gave the metal in 7. It was off by a mean 122 K (23% of the absolute temperature; +89 K with its sign) in 11 lowest reported temperatures of growth, most of all on the nitrides, against 79 K for guessing their median. In 11 temperatures of decomposition, many only bounds and none on Cu or Ni, it was off by 264 K (51%; +264 K), or 135 K (26%; +84 K) with graphite, against 66 K. Those figures count as 650 °C the 2 that didn't grow below that, and the 7 that didn't decompose (1 with graphite)."], "members": [{"member": "Mo((CH3)3CN)2(N(CH3)2)2", "note": "No temperature can be given in RPBE. With shared crowding, 573 K. Any metal from the precursor by itself grows at this compound face's rates, though it would soon cover the face, so such growth may be false. The precursor's carbon has no sink in the model's main runs, so any that stays shuts the face, and limits the growth by assumption. A lack of deposition by the precursor alone, or a window's upper end, is therefore no sign that it's stable. In the other limit, if its carbon can also become graphite with no barrier, which may be too easy, the precursor alone first goes on depositing at 500 °C in rev-vdW-DF2. Near or below the simulated amounts of N*, DFT's layers rebuild the face or react, so their saturation is unsure, and a real face may go on reacting.", "rev-vdW-DF2": 773.0, "r²SCAN+rVV10": 523.0, "optB88-vdW": 798.0}, {"member": "Mo(C6H6)2", "note": "No temperature can be given in rev-vdW-DF2, r²SCAN+rVV10 and RPBE. Any metal from the precursor by itself grows at this compound face's rates, though it would soon cover the face, so such growth may be false. The precursor's carbon has no sink in the model's main runs, so any that stays shuts the face, and limits the growth by assumption. A lack of deposition by the precursor alone, or a window's upper end, is therefore no sign that it's stable. In the other limit, if its carbon can also become graphite with no barrier, which may be too easy, the precursor alone still stops up to 650 °C in rev-vdW-DF2. Other residues, or fragments that don't reach bare C, can still shut the face, so that is no sign of stability either.", "optB88-vdW": 923.0}, {"member": "Mo(CO)6", "note": "No temperature can be given in rev-vdW-DF2, r²SCAN+rVV10, optB88-vdW and RPBE. The precursor's carbon has no sink in the model's main runs, so any that stays shuts the face, and limits the growth by assumption. A lack of deposition by the precursor alone, or a window's upper end, is therefore no sign that it's stable. In the other limit, if its carbon can also become graphite with no barrier, which may be too easy, the precursor alone still stops up to 650 °C in rev-vdW-DF2. Other residues, or fragments that don't reach bare C, can still shut the face, so that is no sign of stability either."}, {"member": "Mo(N(CH3)2)4", "note": "No temperature can be given in RPBE. Any metal from the precursor by itself grows at this compound face's rates, though it would soon cover the face, so such growth may be false. The precursor's carbon has no sink in the model's main runs, so any that stays shuts the face, and limits the growth by assumption. A lack of deposition by the precursor alone, or a window's upper end, is therefore no sign that it's stable. In the other limit, if its carbon can also become graphite with no barrier, which may be too easy, the precursor alone first goes on depositing at 175 °C in rev-vdW-DF2.", "rev-vdW-DF2": 448.0, "r²SCAN+rVV10": 498.0, "optB88-vdW": 448.0}, {"member": "Mo(PF3)6", "note": "None up to 923 K in rev-vdW-DF2, r²SCAN+rVV10, optB88-vdW and RPBE."}, {"member": "MoBr4", "note": "None up to 923 K in r²SCAN+rVV10. Any metal from the precursor by itself grows at this compound face's rates, though it would soon cover the face, so such growth may be false. MoBr3 leaves as fast as its vapour pressure in the model allows at 400 °C in r²SCAN+rVV10. That rate is an upper bound, and the pressure can be several powers of ten off, so any etching, onset or end of growth there is unsure.", "rev-vdW-DF2": 798.0, "optB88-vdW": 848.0, "RPBE": 923.0}, {"member": "MoCl4", "note": "None up to 923 K in rev-vdW-DF2, r²SCAN+rVV10, optB88-vdW and RPBE. "}, {"member": "MoCl5", "note": "None up to 923 K in rev-vdW-DF2, r²SCAN+rVV10, optB88-vdW and RPBE. Near or below the simulated amounts of Cl*, DFT's layers rebuild the face or react, so their saturation is unsure, and a real face may go on reacting."}, {"member": "MoF5", "note": "None up to 923 K in RPBE. Perhaps lower in rev-vdW-DF2 and optB88-vdW. Any metal from the precursor by itself grows at this compound face's rates, though it would soon cover the face, so such growth may be false. That rate is an upper bound, and the pressure can be several powers of ten off, so any etching, onset or end of growth there is unsure. Near or below the simulated amounts of F*, DFT's layers rebuild the face or react, so their saturation is unsure, and a real face may go on reacting.", "rev-vdW-DF2": 323.0, "r²SCAN+rVV10": 398.0, "optB88-vdW": 323.0}, {"member": "MoF6", "note": "None up to 923 K in rev-vdW-DF2, r²SCAN+rVV10, optB88-vdW and RPBE. Near or below the simulated amounts of F*, DFT's layers rebuild the face or react, so their saturation is unsure, and a real face may go on reacting."}, {"member": "MoH2Cp2", "note": "No temperature can be given in rev-vdW-DF2, r²SCAN+rVV10 and RPBE. Any metal from the precursor by itself grows at this compound face's rates, though it would soon cover the face, so such growth may be false. The precursor's carbon has no sink in the model's main runs, so any that stays shuts the face, and limits the growth by assumption. A lack of deposition by the precursor alone, or a window's upper end, is therefore no sign that it's stable. In the other limit, if its carbon can also become graphite with no barrier, which may be too easy, the precursor alone still stops up to 650 °C in rev-vdW-DF2. Other residues, or fragments that don't reach bare C, can still shut the face, so that is no sign of stability either.", "optB88-vdW": 898.0}, {"member": "MoI4", "note": "Any metal from the precursor by itself grows at this compound face's rates, though it would soon cover the face, so such growth may be false. MoI3 leaves as fast as its vapour pressure in the model allows at 425 °C in r²SCAN+rVV10. That rate is an upper bound, and the pressure can be several powers of ten off, so any etching, onset or end of growth there is unsure. In rev-vdW-DF2 MoI4's dose is over 10,000 times its vapour pressure at 50 to 75 °C, so it would probably just condense there. The model doesn't let it, so any growth there may be false. Near or below the simulated amounts of I*, DFT's layers rebuild the face or react, so their saturation is unsure, and a real face may go on reacting.", "rev-vdW-DF2": 573.0, "r²SCAN+rVV10": 598.0, "optB88-vdW": 598.0, "RPBE": 573.0}, {"member": "MoO2Br2", "note": "None up to 923 K in rev-vdW-DF2, r²SCAN+rVV10, optB88-vdW and RPBE. SiO leaves as fast as its vapour pressure in the model allows at 550 °C in rev-vdW-DF2; 450 °C in RPBE. That rate is an upper bound, and the pressure can be several powers of ten off, so any etching, onset or end of growth there is unsure. Near or below the simulated amounts of O*, DFT's layers rebuild the face or react, so their saturation is unsure, and a real face may go on reacting."}, {"member": "MoO2Cl2", "note": "None up to 923 K in rev-vdW-DF2, r²SCAN+rVV10, optB88-vdW and RPBE. SiO leaves as fast as its vapour pressure in the model allows at 550 °C in rev-vdW-DF2. That rate is an upper bound, and the pressure can be several powers of ten off, so any etching, onset or end of growth there is unsure. Near or below the simulated amounts of O*, DFT's layers rebuild the face or react, so their saturation is unsure, and a real face may go on reacting."}, {"member": "MoOCl4", "note": "None up to 923 K in rev-vdW-DF2, r²SCAN+rVV10, optB88-vdW and RPBE. Near or below the simulated amounts of Cl* and O*, DFT's layers rebuild the face or react, so their saturation is unsure, and a real face may go on reacting."}], "agreement": {"margin": 25.0, "all methods but RPBE": {"on_each_member's_sign": {"agree": 5, "disagree": 0}, "on_each_pair's_order": {"agree": 7, "disagree": 1, "too_close_to_tell": 2}}, "all methods": {"on_each_member's_sign": {"agree": 5, "disagree": 0}, "on_each_pair's_order": {"agree": 7, "disagree": 1, "too_close_to_tell": 2}}, "rev-vdW-DF2 against optB88-vdW": {"on_each_member's_sign": {"agree": 5, "disagree": 0}, "on_each_pair's_order": {"agree": 9, "disagree": 0, "too_close_to_tell": 1}, "mean_difference": -20.0, "mean_absolute_difference_as_percent_of_the_mean_size": 3.3, "mean_absolute_difference_in_changes_between_members_as_percent_of_their_mean_size": 8.9}, "r²SCAN+rVV10 against optB88-vdW": {"on_each_member's_sign": {"agree": 4, "disagree": 0}, "on_each_pair's_order": {"agree": 4, "disagree": 1, "too_close_to_tell": 1}, "mean_difference": -37.5, "mean_absolute_difference_as_percent_of_the_mean_size": 18.5, "mean_absolute_difference_in_changes_between_members_as_percent_of_their_mean_size": 69.8}, "RPBE against optB88-vdW": {"on_each_member's_sign": {"agree": 2, "disagree": 0}, "on_each_pair's_order": {"agree": 1, "disagree": 0}, "mean_difference": 25.0, "mean_absolute_difference_as_percent_of_the_mean_size": 6.9, "mean_absolute_difference_in_changes_between_members_as_percent_of_their_mean_size": 40.0}}}, {"quantity": "the lowest temperature at which one dose of the precursor by itself leaves a C atom a nm² in broken ligands, in K", "methods_and_checks": ["Our own mean-field simulations of thermal ALD on one face of the film, every 25 °C from 50 to 650 °C, with rate constants from plane-wave DFT: rev-vdW-DF2's structures and vibrations, and each functional's single points. The model has only the film's own surface and buries free carbon only where a quantity says so, so it can miss the decomposition that ends a real window. It assumes that by-products never return, so that an uphill cycle can run, that a dose of Si or B limits itself, and that just one layer of a compound film can react in a cycle, and mixes freely. It also assumes that H and a co-reactant's own species don't crowd the precursor's, though in DFT's layers they do. Many windows rest on that, so a note gives rev-vdW-DF2's value with shared crowding where it differs. Each cycle has its own list of steps, whose choice can change a carbon-bearing precursor's growth hundreds of times, and decide whether there is any. A full layer can jam, since a step's products need their whole size in it, which can give a false lack of growth. Growth counts as the film's where it's near its composition, the precursor doesn't go on depositing with its residues, and no one foreign solid stays favoured, with over one atom a nm² of its foreign elements on the face, through all the doses (in unlimited growth, the precursor's) of the last cycle, or of most of the last ones where they swing. One usually is after some dose, so a real film may be impure. Growth doesn't count as self-limited where a longer dose of the precursor, or of a co-reactant with Al or Zn, was found to raise the deposit steeply, to several layers. All four functionals put every checked deposition from a halide, a carbonyl or RuO4 too far uphill, by about half of its enthalpy's mean size, so a lack of growth, or etching, may be false even where they agree. This model missed our pass mark against published processes (70% of each outcome right, and temperatures within 50 K, better than guessing their median and 75% in order). So did an earlier version, whose cases guided its changes. It ran at its own doses, on flat faces, and is fitted to no case, but wasn't built blind to any. Growth counted, self-limited or not, at any temperature that the paper tried, unless one foreign solid stayed favoured. The figures are rev-vdW-DF2's. Its new cases are too few for a pass. Of 6 processes that grew the metal, it grew it in 3, but all of those are just old cases with one more dose. In 6 that grew an oxide or a nitride, it grew no metal, but nothing else either. For 7 precursors, its temperatures of decomposition were a mean 219 K from the published ones (42% of the absolute temperature; +162 K with its sign), or 120 K (23%; +40 K) if their carbon can become graphite, against 85 K for guessing their median. Many of the published ones are only upper bounds, and one is disputed. On the old cases, which are no test of the changes, it grew the metal in 19 of the 24 that did (RPBE in 4, and rev-vdW-DF2 in 2 if every adsorbate crowds every other), and wrongly in 3 of the 11 that didn't. It was off by 78 K (16%; +58 K) in 18 lowest reported temperatures of growth, against 47 K for guessing, and by 267 K (50%; +255 K) in 8 of decomposition, or 126 K (24%; +37 K) with graphite, against 86 K. Temperatures outside 50 to 650 °C count as those ends, and without graphite 9 of the 15 precursors didn't decompose below 650 °C. Most of the processes that grew the metal burn the ligands of Ru, Rh or Ir, and none confirms the model's growth from a chloride, or of a silicide or an aluminide. The model also missed our pass mark on published processes for Co, Cu, Ni, Pt, W and four nitrides, with no silicide or aluminide among them. They were listed beforehand, but the model was then changed after runs on closely related cycles, and a few weren't calculated. In rev-vdW-DF2 it grew the metal in 13 of 15 that did (7 if every adsorbate crowds every other, and 4 in RPBE), though two of those were only a Cu precursor's own decomposition. The count stayed at 13 until more of nitrogen's steps were added, which made it 14, but that came after these results had been seen, so the gain is no test. It grew the metal in just 2 of 12 more that had been set aside as poorer tests. It grew a conducting nitride in 2 of 10 that did, and only from 450 °C. Of 28 that gave an oxide, another nitride or nothing, it wrongly grew the conductor in 11 (4 with that crowding), and nothing in 14. With O₂ or O₃ as the only co-reactant, all 12 processes of Co, Cu, Ni and W really gave oxides, but it gave the metal in 7. It was off by a mean 122 K (23% of the absolute temperature; +89 K with its sign) in 11 lowest reported temperatures of growth, most of all on the nitrides, against 79 K for guessing their median. In 11 temperatures of decomposition, many only bounds and none on Cu or Ni, it was off by 264 K (51%; +264 K), or 135 K (26%; +84 K) with graphite, against 66 K. Those figures count as 650 °C the 2 that didn't grow below that, and the 7 that didn't decompose (1 with graphite)."], "members": [{"member": "Mo((CH3)3CN)2(N(CH3)2)2", "note": "None up to 923 K in rev-vdW-DF2, r²SCAN+rVV10, optB88-vdW and RPBE. Any metal from the precursor by itself grows at this compound face's rates, though it would soon cover the face, so such growth may be false. The precursor's carbon has no sink in the model's main runs, so any that stays shuts the face, and limits the growth by assumption. A lack of deposition by the precursor alone, or a window's upper end, is therefore no sign that it's stable. In the other limit, if its carbon can also become graphite with no barrier, which may be too easy, the precursor alone first goes on depositing at 500 °C in rev-vdW-DF2. Near or below the simulated amounts of N*, DFT's layers rebuild the face or react, so their saturation is unsure, and a real face may go on reacting."}, {"member": "Mo(C6H6)2", "note": "None up to 923 K in RPBE. Perhaps lower in rev-vdW-DF2, r²SCAN+rVV10 and optB88-vdW. Any metal from the precursor by itself grows at this compound face's rates, though it would soon cover the face, so such growth may be false. The precursor's carbon has no sink in the model's main runs, so any that stays shuts the face, and limits the growth by assumption. A lack of deposition by the precursor alone, or a window's upper end, is therefore no sign that it's stable. In the other limit, if its carbon can also become graphite with no barrier, which may be too easy, the precursor alone still stops up to 650 °C in rev-vdW-DF2. Other residues, or fragments that don't reach bare C, can still shut the face, so that is no sign of stability either.", "rev-vdW-DF2": 323.0, "r²SCAN+rVV10": 323.0, "optB88-vdW": 323.0}, {"member": "Mo(CO)6", "note": "None up to 923 K in rev-vdW-DF2, r²SCAN+rVV10, optB88-vdW and RPBE. The precursor's carbon has no sink in the model's main runs, so any that stays shuts the face, and limits the growth by assumption. A lack of deposition by the precursor alone, or a window's upper end, is therefore no sign that it's stable. In the other limit, if its carbon can also become graphite with no barrier, which may be too easy, the precursor alone still stops up to 650 °C in rev-vdW-DF2. Other residues, or fragments that don't reach bare C, can still shut the face, so that is no sign of stability either."}, {"member": "Mo(N(CH3)2)4", "note": "None up to 923 K in RPBE. Perhaps lower in rev-vdW-DF2, r²SCAN+rVV10 and optB88-vdW. With shared crowding, none. Any metal from the precursor by itself grows at this compound face's rates, though it would soon cover the face, so such growth may be false. The precursor's carbon has no sink in the model's main runs, so any that stays shuts the face, and limits the growth by assumption. A lack of deposition by the precursor alone, or a window's upper end, is therefore no sign that it's stable. In the other limit, if its carbon can also become graphite with no barrier, which may be too easy, the precursor alone first goes on depositing at 175 °C in rev-vdW-DF2.", "rev-vdW-DF2": 323.0, "r²SCAN+rVV10": 323.0, "optB88-vdW": 323.0}, {"member": "MoH2Cp2", "note": "None up to 923 K in RPBE. Perhaps lower in rev-vdW-DF2, r²SCAN+rVV10 and optB88-vdW. With shared crowding, 673 K. Any metal from the precursor by itself grows at this compound face's rates, though it would soon cover the face, so such growth may be false. The precursor's carbon has no sink in the model's main runs, so any that stays shuts the face, and limits the growth by assumption. A lack of deposition by the precursor alone, or a window's upper end, is therefore no sign that it's stable. In the other limit, if its carbon can also become graphite with no barrier, which may be too easy, the precursor alone still stops up to 650 °C in rev-vdW-DF2. Other residues, or fragments that don't reach bare C, can still shut the face, so that is no sign of stability either.", "rev-vdW-DF2": 323.0, "r²SCAN+rVV10": 323.0, "optB88-vdW": 323.0}], "agreement": {"margin": 25.0, "all methods": {"on_each_member's_sign": {"agree": 3, "disagree": 0}, "on_each_pair's_order": {"agree": 0, "disagree": 0, "too_close_to_tell": 3}}, "r²SCAN+rVV10 against rev-vdW-DF2": {"on_each_member's_sign": {"agree": 3, "disagree": 0}, "on_each_pair's_order": {"agree": 0, "disagree": 0, "too_close_to_tell": 3}, "mean_difference": 0.0, "mean_absolute_difference_as_percent_of_the_mean_size": 0.0, "mean_absolute_difference_in_changes_between_members_as_percent_of_their_mean_size": null}, "optB88-vdW against rev-vdW-DF2": {"on_each_member's_sign": {"agree": 3, "disagree": 0}, "on_each_pair's_order": {"agree": 0, "disagree": 0, "too_close_to_tell": 3}, "mean_difference": 0.0, "mean_absolute_difference_as_percent_of_the_mean_size": 0.0, "mean_absolute_difference_in_changes_between_members_as_percent_of_their_mean_size": null}}}, {"quantity": "the lowest temperature at which the precursor by itself goes on depositing if its carbon can also become graphite with no barrier, in K", "methods_and_checks": ["Our own mean-field simulations of thermal ALD on one face of the film, every 25 °C from 50 to 650 °C, with rate constants from plane-wave DFT: rev-vdW-DF2's structures and vibrations, and each functional's single points. The model has only the film's own surface and buries free carbon only where a quantity says so, so it can miss the decomposition that ends a real window. It assumes that by-products never return, so that an uphill cycle can run, that a dose of Si or B limits itself, and that just one layer of a compound film can react in a cycle, and mixes freely. It also assumes that H and a co-reactant's own species don't crowd the precursor's, though in DFT's layers they do. Many windows rest on that, so a note gives rev-vdW-DF2's value with shared crowding where it differs. Each cycle has its own list of steps, whose choice can change a carbon-bearing precursor's growth hundreds of times, and decide whether there is any. A full layer can jam, since a step's products need their whole size in it, which can give a false lack of growth. Growth counts as the film's where it's near its composition, the precursor doesn't go on depositing with its residues, and no one foreign solid stays favoured, with over one atom a nm² of its foreign elements on the face, through all the doses (in unlimited growth, the precursor's) of the last cycle, or of most of the last ones where they swing. One usually is after some dose, so a real film may be impure. Growth doesn't count as self-limited where a longer dose of the precursor, or of a co-reactant with Al or Zn, was found to raise the deposit steeply, to several layers. All four functionals put every checked deposition from a halide, a carbonyl or RuO4 too far uphill, by about half of its enthalpy's mean size, so a lack of growth, or etching, may be false even where they agree. This model missed our pass mark against published processes (70% of each outcome right, and temperatures within 50 K, better than guessing their median and 75% in order). So did an earlier version, whose cases guided its changes. It ran at its own doses, on flat faces, and is fitted to no case, but wasn't built blind to any. Growth counted, self-limited or not, at any temperature that the paper tried, unless one foreign solid stayed favoured. The figures are rev-vdW-DF2's. Its new cases are too few for a pass. Of 6 processes that grew the metal, it grew it in 3, but all of those are just old cases with one more dose. In 6 that grew an oxide or a nitride, it grew no metal, but nothing else either. For 7 precursors, its temperatures of decomposition were a mean 219 K from the published ones (42% of the absolute temperature; +162 K with its sign), or 120 K (23%; +40 K) if their carbon can become graphite, against 85 K for guessing their median. Many of the published ones are only upper bounds, and one is disputed. On the old cases, which are no test of the changes, it grew the metal in 19 of the 24 that did (RPBE in 4, and rev-vdW-DF2 in 2 if every adsorbate crowds every other), and wrongly in 3 of the 11 that didn't. It was off by 78 K (16%; +58 K) in 18 lowest reported temperatures of growth, against 47 K for guessing, and by 267 K (50%; +255 K) in 8 of decomposition, or 126 K (24%; +37 K) with graphite, against 86 K. Temperatures outside 50 to 650 °C count as those ends, and without graphite 9 of the 15 precursors didn't decompose below 650 °C. Most of the processes that grew the metal burn the ligands of Ru, Rh or Ir, and none confirms the model's growth from a chloride, or of a silicide or an aluminide. The model also missed our pass mark on published processes for Co, Cu, Ni, Pt, W and four nitrides, with no silicide or aluminide among them. They were listed beforehand, but the model was then changed after runs on closely related cycles, and a few weren't calculated. In rev-vdW-DF2 it grew the metal in 13 of 15 that did (7 if every adsorbate crowds every other, and 4 in RPBE), though two of those were only a Cu precursor's own decomposition. The count stayed at 13 until more of nitrogen's steps were added, which made it 14, but that came after these results had been seen, so the gain is no test. It grew the metal in just 2 of 12 more that had been set aside as poorer tests. It grew a conducting nitride in 2 of 10 that did, and only from 450 °C. Of 28 that gave an oxide, another nitride or nothing, it wrongly grew the conductor in 11 (4 with that crowding), and nothing in 14. With O₂ or O₃ as the only co-reactant, all 12 processes of Co, Cu, Ni and W really gave oxides, but it gave the metal in 7. It was off by a mean 122 K (23% of the absolute temperature; +89 K with its sign) in 11 lowest reported temperatures of growth, most of all on the nitrides, against 79 K for guessing their median. In 11 temperatures of decomposition, many only bounds and none on Cu or Ni, it was off by 264 K (51%; +264 K), or 135 K (26%; +84 K) with graphite, against 66 K. Those figures count as 650 °C the 2 that didn't grow below that, and the 7 that didn't decompose (1 with graphite)."], "members": [{"member": "Mo((CH3)3CN)2(N(CH3)2)2", "note": "No temperature can be given in RPBE. With shared crowding, 573 K. Any metal from the precursor by itself grows at this compound face's rates, though it would soon cover the face, so such growth may be false. The precursor's carbon has no sink in the model's main runs, so any that stays shuts the face, and limits the growth by assumption. A lack of deposition by the precursor alone, or a window's upper end, is therefore no sign that it's stable. In the other limit, if its carbon can also become graphite with no barrier, which may be too easy, the precursor alone first goes on depositing at 500 °C in rev-vdW-DF2. Near or below the simulated amounts of N*, DFT's layers rebuild the face or react, so their saturation is unsure, and a real face may go on reacting.", "rev-vdW-DF2": 773.0, "r²SCAN+rVV10": 523.0, "optB88-vdW": 798.0}, {"member": "Mo(C6H6)2", "note": "No temperature can be given in rev-vdW-DF2, r²SCAN+rVV10 and RPBE. With shared crowding, 923 K. Any metal from the precursor by itself grows at this compound face's rates, though it would soon cover the face, so such growth may be false. The precursor's carbon has no sink in the model's main runs, so any that stays shuts the face, and limits the growth by assumption. A lack of deposition by the precursor alone, or a window's upper end, is therefore no sign that it's stable. In the other limit, if its carbon can also become graphite with no barrier, which may be too easy, the precursor alone still stops up to 650 °C in rev-vdW-DF2. Other residues, or fragments that don't reach bare C, can still shut the face, so that is no sign of stability either.", "optB88-vdW": 923.0}, {"member": "Mo(CO)6", "note": "No temperature can be given in rev-vdW-DF2, r²SCAN+rVV10, optB88-vdW and RPBE. The precursor's carbon has no sink in the model's main runs, so any that stays shuts the face, and limits the growth by assumption. A lack of deposition by the precursor alone, or a window's upper end, is therefore no sign that it's stable. In the other limit, if its carbon can also become graphite with no barrier, which may be too easy, the precursor alone still stops up to 650 °C in rev-vdW-DF2. Other residues, or fragments that don't reach bare C, can still shut the face, so that is no sign of stability either."}, {"member": "Mo(N(CH3)2)4", "note": "No temperature can be given in RPBE. Any metal from the precursor by itself grows at this compound face's rates, though it would soon cover the face, so such growth may be false. The precursor's carbon has no sink in the model's main runs, so any that stays shuts the face, and limits the growth by assumption. A lack of deposition by the precursor alone, or a window's upper end, is therefore no sign that it's stable. In the other limit, if its carbon can also become graphite with no barrier, which may be too easy, the precursor alone first goes on depositing at 175 °C in rev-vdW-DF2.", "rev-vdW-DF2": 448.0, "r²SCAN+rVV10": 498.0, "optB88-vdW": 448.0}, {"member": "MoH2Cp2", "note": "No temperature can be given in rev-vdW-DF2, r²SCAN+rVV10, optB88-vdW and RPBE. Any metal from the precursor by itself grows at this compound face's rates, though it would soon cover the face, so such growth may be false. The precursor's carbon has no sink in the model's main runs, so any that stays shuts the face, and limits the growth by assumption. A lack of deposition by the precursor alone, or a window's upper end, is therefore no sign that it's stable. In the other limit, if its carbon can also become graphite with no barrier, which may be too easy, the precursor alone still stops up to 650 °C in rev-vdW-DF2. Other residues, or fragments that don't reach bare C, can still shut the face, so that is no sign of stability either."}], "agreement": {"margin": 25.0, "all methods": {"on_each_member's_sign": {"agree": 2, "disagree": 0}, "on_each_pair's_order": {"agree": 0, "disagree": 0, "too_close_to_tell": 1}}, "rev-vdW-DF2 against optB88-vdW": {"on_each_member's_sign": {"agree": 2, "disagree": 0}, "on_each_pair's_order": {"agree": 1, "disagree": 0}, "mean_difference": -12.5, "mean_absolute_difference_as_percent_of_the_mean_size": 2.0, "mean_absolute_difference_in_changes_between_members_as_percent_of_their_mean_size": 7.1}, "r²SCAN+rVV10 against optB88-vdW": {"on_each_member's_sign": {"agree": 2, "disagree": 0}, "on_each_pair's_order": {"agree": 0, "disagree": 0, "too_close_to_tell": 1}, "mean_difference": -112.0, "mean_absolute_difference_as_percent_of_the_mean_size": 26.1, "mean_absolute_difference_in_changes_between_members_as_percent_of_their_mean_size": 92.9}}}, {"quantity": "the width of the film's window of self-limited growth up to 400 °C, in K (25 for each temperature in it)", "methods_and_checks": ["Our own mean-field simulations of thermal ALD on one face of the film, every 25 °C from 50 to 650 °C, with rate constants from plane-wave DFT: rev-vdW-DF2's structures and vibrations, and each functional's single points. The model has only the film's own surface and buries free carbon only where a quantity says so, so it can miss the decomposition that ends a real window. It assumes that by-products never return, so that an uphill cycle can run, that a dose of Si or B limits itself, and that just one layer of a compound film can react in a cycle, and mixes freely. It also assumes that H and a co-reactant's own species don't crowd the precursor's, though in DFT's layers they do. Many windows rest on that, so a note gives rev-vdW-DF2's value with shared crowding where it differs. Each cycle has its own list of steps, whose choice can change a carbon-bearing precursor's growth hundreds of times, and decide whether there is any. A full layer can jam, since a step's products need their whole size in it, which can give a false lack of growth. Growth counts as the film's where it's near its composition, the precursor doesn't go on depositing with its residues, and no one foreign solid stays favoured, with over one atom a nm² of its foreign elements on the face, through all the doses (in unlimited growth, the precursor's) of the last cycle, or of most of the last ones where they swing. One usually is after some dose, so a real film may be impure. Growth doesn't count as self-limited where a longer dose of the precursor, or of a co-reactant with Al or Zn, was found to raise the deposit steeply, to several layers. All four functionals put every checked deposition from a halide, a carbonyl or RuO4 too far uphill, by about half of its enthalpy's mean size, so a lack of growth, or etching, may be false even where they agree. This model missed our pass mark against published processes (70% of each outcome right, and temperatures within 50 K, better than guessing their median and 75% in order). So did an earlier version, whose cases guided its changes. It ran at its own doses, on flat faces, and is fitted to no case, but wasn't built blind to any. Growth counted, self-limited or not, at any temperature that the paper tried, unless one foreign solid stayed favoured. The figures are rev-vdW-DF2's. Its new cases are too few for a pass. Of 6 processes that grew the metal, it grew it in 3, but all of those are just old cases with one more dose. In 6 that grew an oxide or a nitride, it grew no metal, but nothing else either. For 7 precursors, its temperatures of decomposition were a mean 219 K from the published ones (42% of the absolute temperature; +162 K with its sign), or 120 K (23%; +40 K) if their carbon can become graphite, against 85 K for guessing their median. Many of the published ones are only upper bounds, and one is disputed. On the old cases, which are no test of the changes, it grew the metal in 19 of the 24 that did (RPBE in 4, and rev-vdW-DF2 in 2 if every adsorbate crowds every other), and wrongly in 3 of the 11 that didn't. It was off by 78 K (16%; +58 K) in 18 lowest reported temperatures of growth, against 47 K for guessing, and by 267 K (50%; +255 K) in 8 of decomposition, or 126 K (24%; +37 K) with graphite, against 86 K. Temperatures outside 50 to 650 °C count as those ends, and without graphite 9 of the 15 precursors didn't decompose below 650 °C. Most of the processes that grew the metal burn the ligands of Ru, Rh or Ir, and none confirms the model's growth from a chloride, or of a silicide or an aluminide. The model also missed our pass mark on published processes for Co, Cu, Ni, Pt, W and four nitrides, with no silicide or aluminide among them. They were listed beforehand, but the model was then changed after runs on closely related cycles, and a few weren't calculated. In rev-vdW-DF2 it grew the metal in 13 of 15 that did (7 if every adsorbate crowds every other, and 4 in RPBE), though two of those were only a Cu precursor's own decomposition. The count stayed at 13 until more of nitrogen's steps were added, which made it 14, but that came after these results had been seen, so the gain is no test. It grew the metal in just 2 of 12 more that had been set aside as poorer tests. It grew a conducting nitride in 2 of 10 that did, and only from 450 °C. Of 28 that gave an oxide, another nitride or nothing, it wrongly grew the conductor in 11 (4 with that crowding), and nothing in 14. With O₂ or O₃ as the only co-reactant, all 12 processes of Co, Cu, Ni and W really gave oxides, but it gave the metal in 7. It was off by a mean 122 K (23% of the absolute temperature; +89 K with its sign) in 11 lowest reported temperatures of growth, most of all on the nitrides, against 79 K for guessing their median. In 11 temperatures of decomposition, many only bounds and none on Cu or Ni, it was off by 264 K (51%; +264 K), or 135 K (26%; +84 K) with graphite, against 66 K. Those figures count as 650 °C the 2 that didn't grow below that, and the 7 that didn't decompose (1 with graphite)."], "members": [{"member": "Mo((CH3)3CN)2(N(CH3)2)2", "note": "Any metal from the precursor by itself grows at this compound face's rates, though it would soon cover the face, so such growth may be false. The precursor's carbon has no sink in the model's main runs, so any that stays shuts the face, and limits the growth by assumption. A lack of deposition by the precursor alone, or a window's upper end, is therefore no sign that it's stable. In the other limit, if its carbon can also become graphite with no barrier, which may be too easy, the precursor alone first goes on depositing at 500 °C in rev-vdW-DF2. Near or below the simulated amounts of N* and Si*, DFT's layers rebuild the face or react, so their saturation is unsure, and a real face may go on reacting.", "rev-vdW-DF2": 0.0, "r²SCAN+rVV10": 0.0, "optB88-vdW": 0.0, "RPBE": 0.0}, {"member": "Mo(C6H6)2", "note": "With shared crowding, 0 K. At 400 °C rev-vdW-DF2 favours solid C after Mo(C6H6)2, by 0.57 eV an atom. The model keeps such atoms on top, for another dose to remove, so a real film may be less pure, or that solid. Any metal from the precursor by itself grows at this compound face's rates, though it would soon cover the face, so such growth may be false. The precursor's carbon has no sink in the model's main runs, so any that stays shuts the face, and limits the growth by assumption. A lack of deposition by the precursor alone, or a window's upper end, is therefore no sign that it's stable. In the other limit, if its carbon can also become graphite with no barrier, which may be too easy, the precursor alone still stops up to 650 °C in rev-vdW-DF2. Other residues, or fragments that don't reach bare C, can still shut the face, so that is no sign of stability either. Near or below the simulated amounts of Si*, DFT's layers rebuild the face or react, so their saturation is unsure, and a real face may go on reacting.", "rev-vdW-DF2": 50.0, "r²SCAN+rVV10": 0.0, "optB88-vdW": 25.0, "RPBE": 0.0}, {"member": "Mo(CO)6", "note": "The precursor's carbon has no sink in the model's main runs, so any that stays shuts the face, and limits the growth by assumption. A lack of deposition by the precursor alone, or a window's upper end, is therefore no sign that it's stable. In the other limit, if its carbon can also become graphite with no barrier, which may be too easy, the precursor alone still stops up to 650 °C in rev-vdW-DF2. Other residues, or fragments that don't reach bare C, can still shut the face, so that is no sign of stability either. Near or below the simulated amounts of Si*, DFT's layers rebuild the face or react, so their saturation is unsure, and a real face may go on reacting.", "rev-vdW-DF2": 0.0, "r²SCAN+rVV10": 0.0, "optB88-vdW": 0.0, "RPBE": 0.0}, {"member": "Mo(N(CH3)2)4", "note": "With shared crowding, 0 K. Any metal from the precursor by itself grows at this compound face's rates, though it would soon cover the face, so such growth may be false. The precursor's carbon has no sink in the model's main runs, so any that stays shuts the face, and limits the growth by assumption. A lack of deposition by the precursor alone, or a window's upper end, is therefore no sign that it's stable. In the other limit, if its carbon can also become graphite with no barrier, which may be too easy, the precursor alone first goes on depositing at 175 °C in rev-vdW-DF2. Near or below the simulated amounts of Si*, DFT's layers rebuild the face or react, so their saturation is unsure, and a real face may go on reacting.", "rev-vdW-DF2": 25.0, "r²SCAN+rVV10": 0.0, "optB88-vdW": 50.0, "RPBE": 0.0}, {"member": "Mo(PF3)6", "note": "Near or below the simulated amounts of Si*, DFT's layers rebuild the face or react, so their saturation is unsure, and a real face may go on reacting.", "rev-vdW-DF2": 0.0, "r²SCAN+rVV10": 0.0, "optB88-vdW": 0.0, "RPBE": 0.0}, {"member": "MoBr4", "note": "With shared crowding, 0 K. At 325 °C rev-vdW-DF2 favours solid MoBr2 after MoBr4, by 0.10 eV an atom. The model keeps such atoms on top, for another dose to remove, so a real film may be less pure, or that solid. Any metal from the precursor by itself grows at this compound face's rates, though it would soon cover the face, so such growth may be false. MoBr3 leaves as fast as its vapour pressure in the model allows at 400 °C in r²SCAN+rVV10. That rate is an upper bound, and the pressure can be several powers of ten off, so any etching, onset or end of growth there is unsure. Up to 400 °C the film is etched as MoBr3 in only some functionals (400 °C in RPBE), so that may be their error. At 400 °C that gas's vapour pressure is about 1e-4 Pa in rev-vdW-DF2, 1e-5 Pa in r²SCAN+rVV10, 1e-4 Pa in optB88-vdW and 1e8 Pa in RPBE. Near or below the simulated amounts of Si*, DFT's layers rebuild the face or react, so their saturation is unsure, and a real face may go on reacting.", "optB88-vdW": 175.0, "RPBE": 0.0}, {"member": "MoCl4", "note": "With shared crowding, 0 K. At 350 °C rev-vdW-DF2 favours solid MoCl2 after MoCl4, by 0.08 eV an atom. The model keeps such atoms on top, for another dose to remove, so a real film may be less pure, or that solid. Up to 400 °C the film is etched as MoCl3 in only some functionals (375 to 400 °C in RPBE), so that may be their error. At 375 °C that gas's vapour pressure is about 1e-4 Pa in rev-vdW-DF2, 1e-5 Pa in r²SCAN+rVV10, 1e-5 Pa in optB88-vdW and 1e8 Pa in RPBE. In rev-vdW-DF2 at 300 to 400 °C a dose converts or removes nearly all of the main solid in the one layer within reach, so with a deeper reach it might go on. Near or below the simulated amounts of Si*, DFT's layers rebuild the face or react, so their saturation is unsure, and a real face may go on reacting.", "rev-vdW-DF2": 125.0, "optB88-vdW": 125.0, "RPBE": 0.0}, {"member": "MoCl5", "note": "Near or below the simulated amounts of Cl* and Si*, DFT's layers rebuild the face or react, so their saturation is unsure, and a real face may go on reacting.", "rev-vdW-DF2": 0.0, "r²SCAN+rVV10": 0.0, "optB88-vdW": 0.0, "RPBE": 0.0}, {"member": "MoF5", "note": "Any metal from the precursor by itself grows at this compound face's rates, though it would soon cover the face, so such growth may be false. That rate is an upper bound, and the pressure can be several powers of ten off, so any etching, onset or end of growth there is unsure. Growth counts as self-limited at 550 to 650 °C in rev-vdW-DF2; 275 to 650 °C in r²SCAN+rVV10; 325 to 650 °C in optB88-vdW, though it's unlimited at a lower temperature. Only thresholds tell the two apart, so it may still rise in step with the dose. At 275 °C in r²SCAN+rVV10 the cycles don't settle, but swing, and their mean is given. Such swings need the model's uniform layer, and may not be real. In rev-vdW-DF2 at 400 °C a dose converts or removes nearly all of the main solid in the one layer within reach, so with a deeper reach it might go on. Near or below the simulated amounts of F* and Si*, DFT's layers rebuild the face or react, so their saturation is unsure, and a real face may go on reacting.", "rev-vdW-DF2": 0.0, "RPBE": 0.0}, {"member": "MoF6", "note": "With shared crowding, 0 K. Such swings need the model's uniform layer, and may not be real. Near or below the simulated amounts of F* and Si*, DFT's layers rebuild the face or react, so their saturation is unsure, and a real face may go on reacting.", "r²SCAN+rVV10": 175.0, "RPBE": 0.0}, {"member": "MoH2Cp2", "note": "Any metal from the precursor by itself grows at this compound face's rates, though it would soon cover the face, so such growth may be false. The precursor's carbon has no sink in the model's main runs, so any that stays shuts the face, and limits the growth by assumption. A lack of deposition by the precursor alone, or a window's upper end, is therefore no sign that it's stable. In the other limit, if its carbon can also become graphite with no barrier, which may be too easy, the precursor alone still stops up to 650 °C in rev-vdW-DF2. Other residues, or fragments that don't reach bare C, can still shut the face, so that is no sign of stability either. Near or below the simulated amounts of Si*, DFT's layers rebuild the face or react, so their saturation is unsure, and a real face may go on reacting.", "rev-vdW-DF2": 0.0, "r²SCAN+rVV10": 0.0, "optB88-vdW": 0.0, "RPBE": 0.0}, {"member": "MoI4", "note": "With shared crowding, 0 K. At 275 °C rev-vdW-DF2 favours solid MoI2 after MoI4, by 0.15 eV an atom. The model keeps such atoms on top, for another dose to remove, so a real film may be less pure, or that solid. Any metal from the precursor by itself grows at this compound face's rates, though it would soon cover the face, so such growth may be false. MoI3 leaves as fast as its vapour pressure in the model allows at 425 °C in r²SCAN+rVV10. That rate is an upper bound, and the pressure can be several powers of ten off, so any etching, onset or end of growth there is unsure. In rev-vdW-DF2 MoI4's dose is over 10,000 times its vapour pressure at 50 to 75 °C, so it would probably just condense there. The model doesn't let it, so any growth there may be false. Near or below the simulated amounts of I* and Si*, DFT's layers rebuild the face or react, so their saturation is unsure, and a real face may go on reacting.", "RPBE": 0.0}, {"member": "MoO2Br2", "note": "SiO leaves as fast as its vapour pressure in the model allows at 550 to 650 °C in rev-vdW-DF2; 550 to 650 °C in optB88-vdW; 450 °C in RPBE. That rate is an upper bound, and the pressure can be several powers of ten off, so any etching, onset or end of growth there is unsure. Near or below the simulated amounts of O*, DFT's layers rebuild the face or react, so their saturation is unsure, and a real face may go on reacting.", "rev-vdW-DF2": 0.0, "r²SCAN+rVV10": 0.0, "optB88-vdW": 0.0, "RPBE": 0.0}, {"member": "MoO2Cl2", "note": "SiO leaves as fast as its vapour pressure in the model allows at 550 to 650 °C in rev-vdW-DF2; 550 to 650 °C in optB88-vdW. That rate is an upper bound, and the pressure can be several powers of ten off, so any etching, onset or end of growth there is unsure. Near or below the simulated amounts of O*, DFT's layers rebuild the face or react, so their saturation is unsure, and a real face may go on reacting.", "rev-vdW-DF2": 0.0, "r²SCAN+rVV10": 0.0, "optB88-vdW": 0.0, "RPBE": 0.0}, {"member": "MoOCl4", "note": "SiO leaves as fast as its vapour pressure in the model allows at 550 to 650 °C in rev-vdW-DF2; 550 to 650 °C in optB88-vdW. That rate is an upper bound, and the pressure can be several powers of ten off, so any etching, onset or end of growth there is unsure. Up to 400 °C the film is etched as MoOCl3 in only some functionals (175 to 400 °C in RPBE), so that may be their error. Near or below the simulated amounts of Cl* and O*, DFT's layers rebuild the face or react, so their saturation is unsure, and a real face may go on reacting.", "rev-vdW-DF2": 0.0, "r²SCAN+rVV10": 0.0, "optB88-vdW": 0.0, "RPBE": 0.0}]}]}